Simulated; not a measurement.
{"series": "Wet etching by F⁻ with NH₄⁺, with 3 further water molecules: MH₂ with two M′H₃ groups, one of which leaves", "what_changes": "the elements M and M′", "about": "These values are gathered from the members' own records, and the series may have further members that aren't given here. A pair of members is compared in the methods that have both. The methods disagree on it if two put it in opposite orders, each by more than any stated margin, and it's otherwise too close to tell if one is within that margin. Signs are counted likewise. A percentage is null where the mean size is within the margin. Agreement between methods doesn't show that they're right.", "quantities": [{"quantity": "the free-energy barrier at 25 °C, in kJ/mol, as the largest rise from the separate reactants, their complex or an intermediate", "methods_and_checks": ["Each cluster is a free molecule, whose name gives the bond that breaks after a dash, or as atoms 1 and 2 of its SMILES, and one step's rate isn't a film's etch rate. The functionals' values are def2-TZVPD single points by PySCF 2.15.1, in SMD water unless another continuum is named, on B3LYP-D4's structures, which a learned potential proposed, and with B3LYP-D4's vibrations. Any CCSD(T) is Psi4 1.11's DLPNO, with MP2's correction to the basis limit and ωB97M-V's solvation. The separate reactants are the cluster alone, and the etchant with its waters, each at 1 mol/L but for water, which is pure. Every method's barrier is along the path whose top is the lowest found by ωB97M-V, though it may start from a minimum beside that path, and every method's highest free energy is on that same path, which needn't be the lowest by the other methods. These calculations missed their check against measurements. ωB97M-V's barriers are 13 kJ/mol (17%) off on average for molecules in water, and order 49 of 53 clearly different pairs rightly, but its differences are about as far off as the measured ones are large. Against films' etch rates it's 27 kJ/mol (30%) off for Si, Ge and their compounds, and 44 (54%) too low for metals' oxides. It orders only 24 of 35 clear pairs of films rightly, and wrongly makes nitride faster than silica in dilute HF, and Ge slower than Si in H₂O₂.", "The etchant's parts start together, and the cost of bringing them together from a dilute bath is left out."], "members": [{"member": "SiH₂(SiH₃)–SiH₃", "note": "Associative. Its zero leaves out the coming together of F⁻ and NH₄⁺ from a dilute bath, whose free energy is −6 kJ/mol by ωB97M-V at 1 mol/L, from three waters round each.", "ωB97M-V": 120.0, "PBE0-D3(BJ)": 125.1, "r²SCAN-D4": 118.2, "LC-ωPBE-D3(BJ)": 138.4, "CCSD(T)": 136.8, "ωB97M-V in C-PCM": 109.8}, {"member": "SiH₂(GeH₃)–GeH₃", "note": "Associative. Its zero leaves out the coming together of F⁻ and NH₄⁺ from a dilute bath, whose free energy is −6 kJ/mol by ωB97M-V at 1 mol/L, from three waters round each.", "ωB97M-V": 98.0, "PBE0-D3(BJ)": 105.3, "r²SCAN-D4": 94.2, "LC-ωPBE-D3(BJ)": 114.9, "ωB97M-V in C-PCM": 85.2}, {"member": "GeH₂(SiH₃)–SiH₃", "note": "Direct. Its zero leaves out the coming together of F⁻ and NH₄⁺ from a dilute bath, whose free energy is −6 kJ/mol by ωB97M-V at 1 mol/L, from three waters round each.", "ωB97M-V": 180.8, "PBE0-D3(BJ)": 185.2, "r²SCAN-D4": 186.5, "LC-ωPBE-D3(BJ)": 198.5, "ωB97M-V in C-PCM": 177.7}, {"member": "GeH₂(GeH₃)–GeH₃", "note": "Direct. Its zero leaves out the coming together of F⁻ and NH₄⁺ from a dilute bath, whose free energy is −6 kJ/mol by ωB97M-V at 1 mol/L, from three waters round each.", "ωB97M-V": 166.2, "PBE0-D3(BJ)": 167.2, "r²SCAN-D4": 159.6, "LC-ωPBE-D3(BJ)": 178.3, "ωB97M-V in C-PCM": 156.2}], "agreement": {"margin": 4.0, "all methods": {"on_each_member's_sign": {"agree": 4, "disagree": 0}, "on_each_pair's_order": {"agree": 6, "disagree": 0}}, "PBE0-D3(BJ) against ωB97M-V": {"on_each_member's_sign": {"agree": 4, "disagree": 0}, "on_each_pair's_order": {"agree": 6, "disagree": 0}, "mean_difference": 4.45, "mean_absolute_difference_as_percent_of_the_mean_size": 3.2, "mean_absolute_difference_in_changes_between_members_as_percent_of_their_mean_size": 6.7}, "r²SCAN-D4 against ωB97M-V": {"on_each_member's_sign": {"agree": 4, "disagree": 0}, "on_each_pair's_order": {"agree": 6, "disagree": 0}, "mean_difference": -1.62, "mean_absolute_difference_as_percent_of_the_mean_size": 3.2, "mean_absolute_difference_in_changes_between_members_as_percent_of_their_mean_size": 13.2}, "LC-ωPBE-D3(BJ) against ωB97M-V": {"on_each_member's_sign": {"agree": 4, "disagree": 0}, "on_each_pair's_order": {"agree": 6, "disagree": 0}, "mean_difference": 16.3, "mean_absolute_difference_as_percent_of_the_mean_size": 11.5, "mean_absolute_difference_in_changes_between_members_as_percent_of_their_mean_size": 6.7}, "ωB97M-V in C-PCM against ωB97M-V": {"on_each_member's_sign": {"agree": 4, "disagree": 0}, "on_each_pair's_order": {"agree": 6, "disagree": 0}, "mean_difference": -9.03, "mean_absolute_difference_as_percent_of_the_mean_size": 6.4, "mean_absolute_difference_in_changes_between_members_as_percent_of_their_mean_size": 9.9}}}, {"quantity": "the path's highest free energy above the separate reactants at 25 °C, in kJ/mol", "methods_and_checks": ["Each cluster is a free molecule, whose name gives the bond that breaks after a dash, or as atoms 1 and 2 of its SMILES, and one step's rate isn't a film's etch rate. The functionals' values are def2-TZVPD single points by PySCF 2.15.1, in SMD water unless another continuum is named, on B3LYP-D4's structures, which a learned potential proposed, and with B3LYP-D4's vibrations. Any CCSD(T) is Psi4 1.11's DLPNO, with MP2's correction to the basis limit and ωB97M-V's solvation. The separate reactants are the cluster alone, and the etchant with its waters, each at 1 mol/L but for water, which is pure. Every method's barrier is along the path whose top is the lowest found by ωB97M-V, though it may start from a minimum beside that path, and every method's highest free energy is on that same path, which needn't be the lowest by the other methods. These calculations missed their check against measurements. ωB97M-V's barriers are 13 kJ/mol (17%) off on average for molecules in water, and order 49 of 53 clearly different pairs rightly, but its differences are about as far off as the measured ones are large. Against films' etch rates it's 27 kJ/mol (30%) off for Si, Ge and their compounds, and 44 (54%) too low for metals' oxides. It orders only 24 of 35 clear pairs of films rightly, and wrongly makes nitride faster than silica in dilute HF, and Ge slower than Si in H₂O₂.", "The etchant's parts start together, and the cost of bringing them together from a dilute bath is left out."], "members": [{"member": "SiH₂(SiH₃)–SiH₃", "ωB97M-V": 120.0, "PBE0-D3(BJ)": 125.1, "r²SCAN-D4": 118.2, "LC-ωPBE-D3(BJ)": 138.4, "CCSD(T)": 136.8, "ωB97M-V in C-PCM": 109.8}, {"member": "SiH₂(GeH₃)–GeH₃", "ωB97M-V": 98.0, "PBE0-D3(BJ)": 105.3, "r²SCAN-D4": 94.2, "LC-ωPBE-D3(BJ)": 114.9, "ωB97M-V in C-PCM": 85.2}, {"member": "GeH₂(SiH₃)–SiH₃", "ωB97M-V": 180.8, "PBE0-D3(BJ)": 185.2, "r²SCAN-D4": 186.5, "LC-ωPBE-D3(BJ)": 198.5, "ωB97M-V in C-PCM": 177.7}, {"member": "GeH₂(GeH₃)–GeH₃", "ωB97M-V": 166.2, "PBE0-D3(BJ)": 167.2, "r²SCAN-D4": 159.6, "LC-ωPBE-D3(BJ)": 178.3, "ωB97M-V in C-PCM": 156.2}], "agreement": {"margin": 4.0, "all methods": {"on_each_member's_sign": {"agree": 4, "disagree": 0}, "on_each_pair's_order": {"agree": 6, "disagree": 0}}, "PBE0-D3(BJ) against ωB97M-V": {"on_each_member's_sign": {"agree": 4, "disagree": 0}, "on_each_pair's_order": {"agree": 6, "disagree": 0}, "mean_difference": 4.45, "mean_absolute_difference_as_percent_of_the_mean_size": 3.2, "mean_absolute_difference_in_changes_between_members_as_percent_of_their_mean_size": 6.7}, "r²SCAN-D4 against ωB97M-V": {"on_each_member's_sign": {"agree": 4, "disagree": 0}, "on_each_pair's_order": {"agree": 6, "disagree": 0}, "mean_difference": -1.62, "mean_absolute_difference_as_percent_of_the_mean_size": 3.2, "mean_absolute_difference_in_changes_between_members_as_percent_of_their_mean_size": 13.2}, "LC-ωPBE-D3(BJ) against ωB97M-V": {"on_each_member's_sign": {"agree": 4, "disagree": 0}, "on_each_pair's_order": {"agree": 6, "disagree": 0}, "mean_difference": 16.3, "mean_absolute_difference_as_percent_of_the_mean_size": 11.5, "mean_absolute_difference_in_changes_between_members_as_percent_of_their_mean_size": 6.7}, "ωB97M-V in C-PCM against ωB97M-V": {"on_each_member's_sign": {"agree": 4, "disagree": 0}, "on_each_pair's_order": {"agree": 6, "disagree": 0}, "mean_difference": -9.03, "mean_absolute_difference_as_percent_of_the_mean_size": 6.4, "mean_absolute_difference_in_changes_between_members_as_percent_of_their_mean_size": 9.9}}}]}